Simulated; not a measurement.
{"series": "Al clusters on Si(111), with one CH₃ on each top Si atom", "what_changes": "the number of atoms", "about": "These values are gathered from the members' own records, and the series may have further members that aren't given here. A pair of members is compared in the methods that have both. The methods disagree on it if two put it in opposite orders, each by more than any stated margin, and it's otherwise too close to tell if one is within that margin. Signs are counted likewise. A percentage is null where the mean size is within the margin. Agreement between methods doesn't show that they're right.", "quantities": [{"quantity": "heaped less flat, for the whole cluster (positive if flat is lower), in eV", "methods_and_checks": ["Slab DFT in our DFT code, on the lowest flat and heaped clusters that a search with learned potentials and DFT found. Each semilocal method relaxed those, and any hybrid's or VASP's values are single points. A positive binding is a gain. One that breaks or much stretches a bond of the slab counts as reacted, and is used only where no other was found, or where most clusters react. A cluster is heaped if an atom sits on top of others, or stands over 1.2 Å above one and clearly further from the slab, so an upright one counts. Any other is called flat, and can be tilted, puckered or even three-dimensional. Either may be a saddle. This method missed our own marks against measurements. In r²SCAN+rVV10, dimers' binding on metals had a median error of 47% (0.09 eV; always guessing the measured median gives 34%), too strong in 6 of 14, with the right sign in 10 of 11 changes over 0.1 eV. Lone atoms' binding, nearly all on metals, had a median error of 26% (0.53 eV; always guessing the measured median gives 15%), too strong in 21 of 26, with the right sign in 48 of 62 changes over 0.1 eV. Whether the flat cluster of six is the lower gave the observed wetting in 50 of 59 pairs, and wrongly said 'wets' in 9 and 'does not wet' in 0, while guessing that metals alone are wetted gets 50. No nitride, silica or passivated face was among these. The search can miss a form's lowest cluster, and the slab, its mesh or a sheet's cell can be too small. A search of twice the effort from another seed, on 25 random pairs whose surface mostly stays intact, ended over 0.1 eV lower for 8 of 129 structures and as much higher for 1 (by at most 1.2 eV, or 11% of that one's binding against free atoms). It found 6 forms that the first hadn't, and missed 3. With a denser mesh (and a metal one layer thicker) or a wider sheet, the binding per atom of 12 clusters of four against free atoms moved by at most 0.09 eV (2%). Heaped less flat moved by at most 0.11 eV (10% of its mean size), but for one case whose new search missed the lowest heap, by 2.0 eV."], "members": [{"member": "2 atoms", "note": "A cluster on top may be only metastable, and bindings can't be compared between metals here. Its own record lists doubts.", "r²SCAN+rVV10": 0.15, "PBEsol": 0.16, "HSE06+D3(BJ)": 0.3}, {"member": "3 atoms", "note": "A cluster on top may be only metastable, and bindings can't be compared between metals here. Its own record lists doubts.", "r²SCAN+rVV10": -0.02, "PBEsol": -0.06, "rev-vdW-DF2": -0.01}, {"member": "4 atoms", "note": "A cluster on top may be only metastable, and bindings can't be compared between metals here. Its own record lists doubts.", "r²SCAN+rVV10": 0.07, "PBEsol": -0.13, "rev-vdW-DF2": 0.09, "HSE06+D3(BJ)": 0.04}, {"member": "5 atoms", "note": "A cluster on top may be only metastable, and bindings can't be compared between metals here. Its own record lists doubts.", "r²SCAN+rVV10": 0.03, "PBEsol": -0.06, "rev-vdW-DF2": -0.03}, {"member": "6 atoms", "note": "A cluster on top may be only metastable, and bindings can't be compared between metals here. Its own record lists doubts.", "r²SCAN+rVV10": -0.88, "PBEsol": -1.07, "rev-vdW-DF2": -0.71, "HSE06+D3(BJ)": -0.75}], "agreement": {"margin": 0.05, "all methods": {"on_each_member's_sign": {"agree": 2, "disagree": 1, "too_close_to_tell": 2}, "on_each_pair's_order": {"agree": 7, "disagree": 2, "too_close_to_tell": 1}}, "PBEsol against r²SCAN+rVV10": {"on_each_member's_sign": {"agree": 2, "disagree": 1, "too_close_to_tell": 2}, "on_each_pair's_order": {"agree": 7, "disagree": 1, "too_close_to_tell": 2}, "mean_difference": -0.102, "mean_absolute_difference_as_percent_of_the_mean_size": 46.1, "mean_absolute_difference_in_changes_between_members_as_percent_of_their_mean_size": 26.5}, "rev-vdW-DF2 against r²SCAN+rVV10": {"on_each_member's_sign": {"agree": 2, "disagree": 0, "too_close_to_tell": 2}, "on_each_pair's_order": {"agree": 4, "disagree": 0, "too_close_to_tell": 2}, "mean_difference": 0.035, "mean_absolute_difference_as_percent_of_the_mean_size": 26.0, "mean_absolute_difference_in_changes_between_members_as_percent_of_their_mean_size": 24.1}, "HSE06+D3(BJ) against r²SCAN+rVV10": {"on_each_member's_sign": {"agree": 2, "disagree": 0, "too_close_to_tell": 1}, "on_each_pair's_order": {"agree": 3, "disagree": 0}, "mean_difference": 0.0833, "mean_absolute_difference_as_percent_of_the_mean_size": 28.2, "mean_absolute_difference_in_changes_between_members_as_percent_of_their_mean_size": 17.5}}}, {"quantity": "binding of the last atom, against a lone adatom, in eV", "methods_and_checks": ["Slab DFT in our DFT code, on the lowest flat and heaped clusters that a search with learned potentials and DFT found. Each semilocal method relaxed those, and any hybrid's or VASP's values are single points. A positive binding is a gain. One that breaks or much stretches a bond of the slab counts as reacted, and is used only where no other was found, or where most clusters react. A cluster is heaped if an atom sits on top of others, or stands over 1.2 Å above one and clearly further from the slab, so an upright one counts. Any other is called flat, and can be tilted, puckered or even three-dimensional. Either may be a saddle. This method missed our own marks against measurements. In r²SCAN+rVV10, dimers' binding on metals had a median error of 47% (0.09 eV; always guessing the measured median gives 34%), too strong in 6 of 14, with the right sign in 10 of 11 changes over 0.1 eV. Lone atoms' binding, nearly all on metals, had a median error of 26% (0.53 eV; always guessing the measured median gives 15%), too strong in 21 of 26, with the right sign in 48 of 62 changes over 0.1 eV. Whether the flat cluster of six is the lower gave the observed wetting in 50 of 59 pairs, and wrongly said 'wets' in 9 and 'does not wet' in 0, while guessing that metals alone are wetted gets 50. No nitride, silica or passivated face was among these. The search can miss a form's lowest cluster, and the slab, its mesh or a sheet's cell can be too small. A search of twice the effort from another seed, on 25 random pairs whose surface mostly stays intact, ended over 0.1 eV lower for 8 of 129 structures and as much higher for 1 (by at most 1.2 eV, or 11% of that one's binding against free atoms). It found 6 forms that the first hadn't, and missed 3. With a denser mesh (and a metal one layer thicker) or a wider sheet, the binding per atom of 12 clusters of four against free atoms moved by at most 0.09 eV (2%). Heaped less flat moved by at most 0.11 eV (10% of its mean size), but for one case whose new search missed the lowest heap, by 2.0 eV."], "members": [{"member": "2 atoms", "note": "A cluster on top may be only metastable, and bindings can't be compared between metals here. Its own record lists doubts.", "r²SCAN+rVV10": 1.58, "PBEsol": 1.59, "rev-vdW-DF2": 1.44, "HSE06+D3(BJ)": 1.49}, {"member": "3 atoms", "note": "A cluster on top may be only metastable, and bindings can't be compared between metals here. Its own record lists doubts.", "r²SCAN+rVV10": 2.21, "PBEsol": 2.26, "rev-vdW-DF2": 1.94}, {"member": "4 atoms", "note": "A cluster on top may be only metastable, and bindings can't be compared between metals here. Its own record lists doubts.", "r²SCAN+rVV10": 2.19, "PBEsol": 2.33, "rev-vdW-DF2": 1.99}, {"member": "5 atoms", "note": "A cluster on top may be only metastable, and bindings can't be compared between metals here. Its own record lists doubts.", "r²SCAN+rVV10": 2.63, "PBEsol": 2.59, "rev-vdW-DF2": 2.42}, {"member": "6 atoms", "note": "A cluster on top may be only metastable, and bindings can't be compared between metals here. Its own record lists doubts.", "r²SCAN+rVV10": 2.98, "PBEsol": 3.24, "rev-vdW-DF2": 2.72}], "agreement": {"margin": 0.05, "all methods": {"on_each_member's_sign": {"agree": 5, "disagree": 0}, "on_each_pair's_order": {"agree": 9, "disagree": 0, "too_close_to_tell": 1}}, "PBEsol against r²SCAN+rVV10": {"on_each_member's_sign": {"agree": 5, "disagree": 0}, "on_each_pair's_order": {"agree": 9, "disagree": 0, "too_close_to_tell": 1}, "mean_difference": 0.084, "mean_absolute_difference_as_percent_of_the_mean_size": 4.3, "mean_absolute_difference_in_changes_between_members_as_percent_of_their_mean_size": 22.5}, "rev-vdW-DF2 against r²SCAN+rVV10": {"on_each_member's_sign": {"agree": 5, "disagree": 0}, "on_each_pair's_order": {"agree": 9, "disagree": 0, "too_close_to_tell": 1}, "mean_difference": -0.216, "mean_absolute_difference_as_percent_of_the_mean_size": 9.3, "mean_absolute_difference_in_changes_between_members_as_percent_of_their_mean_size": 9.9}}}, {"quantity": "energy per atom over the bulk metal, in eV", "methods_and_checks": ["Slab DFT in our DFT code, on the lowest flat and heaped clusters that a search with learned potentials and DFT found. Each semilocal method relaxed those, and any hybrid's or VASP's values are single points. A positive binding is a gain. One that breaks or much stretches a bond of the slab counts as reacted, and is used only where no other was found, or where most clusters react. A cluster is heaped if an atom sits on top of others, or stands over 1.2 Å above one and clearly further from the slab, so an upright one counts. Any other is called flat, and can be tilted, puckered or even three-dimensional. Either may be a saddle. This method missed our own marks against measurements. In r²SCAN+rVV10, dimers' binding on metals had a median error of 47% (0.09 eV; always guessing the measured median gives 34%), too strong in 6 of 14, with the right sign in 10 of 11 changes over 0.1 eV. Lone atoms' binding, nearly all on metals, had a median error of 26% (0.53 eV; always guessing the measured median gives 15%), too strong in 21 of 26, with the right sign in 48 of 62 changes over 0.1 eV. Whether the flat cluster of six is the lower gave the observed wetting in 50 of 59 pairs, and wrongly said 'wets' in 9 and 'does not wet' in 0, while guessing that metals alone are wetted gets 50. No nitride, silica or passivated face was among these. The search can miss a form's lowest cluster, and the slab, its mesh or a sheet's cell can be too small. A search of twice the effort from another seed, on 25 random pairs whose surface mostly stays intact, ended over 0.1 eV lower for 8 of 129 structures and as much higher for 1 (by at most 1.2 eV, or 11% of that one's binding against free atoms). It found 6 forms that the first hadn't, and missed 3. With a denser mesh (and a metal one layer thicker) or a wider sheet, the binding per atom of 12 clusters of four against free atoms moved by at most 0.09 eV (2%). Heaped less flat moved by at most 0.11 eV (10% of its mean size), but for one case whose new search missed the lowest heap, by 2.0 eV."], "members": [{"member": "2 atoms", "note": "A cluster on top may be only metastable, and bindings can't be compared between metals here. Its own record lists doubts.", "r²SCAN+rVV10": 2.72, "PBEsol": 2.76, "rev-vdW-DF2": 2.39}, {"member": "3 atoms", "note": "A cluster on top may be only metastable, and bindings can't be compared between metals here. Its own record lists doubts.", "r²SCAN+rVV10": 2.25, "PBEsol": 2.27, "rev-vdW-DF2": 1.98}, {"member": "4 atoms", "note": "A cluster on top may be only metastable, and bindings can't be compared between metals here. Its own record lists doubts.", "r²SCAN+rVV10": 2.02, "PBEsol": 2.01, "rev-vdW-DF2": 1.76}, {"member": "5 atoms", "note": "A cluster on top may be only metastable, and bindings can't be compared between metals here. Its own record lists doubts.", "r²SCAN+rVV10": 1.79, "PBEsol": 1.8, "rev-vdW-DF2": 1.55}, {"member": "6 atoms", "note": "A cluster on top may be only metastable, and bindings can't be compared between metals here. Its own record lists doubts.", "r²SCAN+rVV10": 1.58, "PBEsol": 1.55, "rev-vdW-DF2": 1.36}], "agreement": {"margin": 0.04, "all methods": {"on_each_member's_sign": {"agree": 5, "disagree": 0}, "on_each_pair's_order": {"agree": 10, "disagree": 0}}, "PBEsol against r²SCAN+rVV10": {"on_each_member's_sign": {"agree": 5, "disagree": 0}, "on_each_pair's_order": {"agree": 10, "disagree": 0}, "mean_difference": 0.006, "mean_absolute_difference_as_percent_of_the_mean_size": 1.1, "mean_absolute_difference_in_changes_between_members_as_percent_of_their_mean_size": 6.2}, "rev-vdW-DF2 against r²SCAN+rVV10": {"on_each_member's_sign": {"agree": 5, "disagree": 0}, "on_each_pair's_order": {"agree": 10, "disagree": 0}, "mean_difference": -0.264, "mean_absolute_difference_as_percent_of_the_mean_size": 12.7, "mean_absolute_difference_in_changes_between_members_as_percent_of_their_mean_size": 9.1}}}]}